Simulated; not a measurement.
{"formula": "CaMnCuAs2", "space_group": "I-4m2", "property": "magnetocrystalline anisotropy and orbital moments", "method": {"name": "r²SCAN with spin–orbit coupling, in the projected form, by second variation, summed by tetrahedra", "program": "dft", "known_error": "On 20 ferromagnetic metals in our tests, given their measured structures and orders, it had the measured easy direction for 16 and the anisotropy constant within a factor of two for 10, but another order can reverse its sign. r²SCAN has no unique form for spins that can tilt. On 60 random magnets with small cells, in the DFT code but with smearing, older PAW data and coarser k-meshes, the spin–orbit part in its multicollinear form, which we trust less, differed from the projected form's by a median of 21%, and had the other sign for 6. In the projected form, second variation came within 10% of self-consistent runs for 56 of the 58 of those that had both."}, "notes": ["The anisotropy is for 0 K, and includes the dipolar energy. We haven't tested the orbital moments against measurements.", "The remaining notes are on the crystal's structure and ground state.", "r²SCAN can give a metal moments that are too large, or that the real one lacks, and can choose the wrong order."], "caution": "Some of these results are doubtful; see the notes after them.", "values": {"anisotropy_constant_MJ_per_m3": -0.0016, "anisotropy_energy_meV_per_magnetic_atom": -0.001, "easy_plane_at_right_angles_to": "c", "direction_is_clear_of_the_k_point_error": false, "spin_magnetisation_T": 0.49, "orbital_moments_μB": {"spins along c": {"Mn": 0.016, "As": 0.003}, "spins along a": {"Mn": 0.017, "As": 0.004}}}, "structure": {"cell": {"a": 3.969, "c": 12.193}, "sites": [["Ca", "2a", 0, 0, 0], ["Mn", "2c", 0, 0.5, 0.25], ["Cu", "2d", 0, 0.5, 0.75], ["As", "4e", 0, 0, 0.3723]], "relaxed_in": "r²SCAN", "starting_structure": "a guess, made by putting other elements into a known structure and scaling its cell"}, "ground_state": {"method": "r²SCAN", "program": "dft", "energy_above_hull_meV_per_atom": 62, "magnetic_order": "ferromagnetic"}, "notes_on_the_results": {"notes": ["Spin–orbit coupling is added to the collinear state by second variation. In r²SCAN the spin moments within atomic spheres are Ca 0.05, Mn 3.77, As −0.07 μB.", "The spins come out lying in the plane at right angles to c. Along c they cost 0.0010 meV per magnetic atom more, so K = −0.0016 MJ/m³, to within about 0.0192 from the k-points and how they are summed. K is too near its error, so which direction is easier isn't settled.", "In meV per magnetic atom, the energy along a less that along c is made of +0.0310 from spin–orbit coupling in second variation with smearing, −0.0014 from removing the smearing and −0.0306 from the dipolar fields between the atoms (without a sample's shape). Half the change in each element's spin–orbit energy is Ca −0.0019, Mn +0.0683, Cu −0.0328, As −0.0022. That splits what two elements cause together equally between them, and would add up to the first part if second order were exact.", "Orbital moments are means over a site's atoms, projected on orthogonalised (Löwdin) atomic orbitals, in second variation, and positive where parallel to the atom's spin.", "The anisotropy field 2|K|/M would be 0.0083 T, but no field, magnetic hardness or energy product is given as a value, since K's sign isn't settled.", "The dipolar part is summed over the spin density of the run without spin–orbit coupling. It leaves out each atom's field on itself, taking an atom to be all the points that lie nearest to it. With touching spheres as the atoms, it would be −0.0271 meV per magnetic atom, in place of −0.0306.", "In its projected form, r²SCAN sees the spin density only along the direction that is being tested, so a tilt of the spins away from that direction has no exchange field.", "The finest k-mesh has 4,096 points. The directions' energies are summed on it by tetrahedra, which have no smearing but converge more slowly with the k-mesh. The density, the spin and orbital moments and the elements' shares have a Gaussian smearing of 0.1 eV. The PAW data and the cutoff, of 528 eV, are the defaults of the DFT code."]}, "run_times": {"this_property": ["r²SCAN single point (5 atoms, 512 k-points, spin-polarised): 40 s on 4 vCPUs (Intel Xeon).", "NumPy and SciPy, dipolar sum over the spin density: 4 s on 4 vCPUs (Intel Xeon).", "r²SCAN single point with force-theorem magnetic anisotropy, continued from the converged state, 2 runs (5 atoms, 512 k-points, spin-polarised): 82 s and 5.3 min (4,096-point k-mesh for the non-self-consistent bands) on 4 vCPUs (Intel Xeon).", "Together these used 30 vCPU-minutes."]}}